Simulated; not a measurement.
{"formula": "Cs2NaCmAt6", "space_group": "Fm-3m", "property": "magnetic ground state among collinear orders", "method": {"name": "r²SCAN+rVV10", "program": "dft", "known_error": "On compounds of Ce, Yb and the actinides in our tests, it told rightly whether a magnet has a net moment or is an antiferromagnet in 29 of 41, and gave moments to 30 of 43 that have no magnetic order."}, "notes": ["The moments are spins alone, and a site's is that within a sphere whose radius is about 0.4 of its atom's shortest bond.", "The values with spin–orbit coupling rest on a further run, with no atom moved and the spins started along c. All the others leave it out.", "Nearly all the compounds of At and Cm from which the hull is built are copies of like elements' compounds, so a missing competing phase is likelier than usual.", "Spin–orbit coupling, left out unless a result names it, is strong in At. In our r²SCAN tests it raised four astatides' formation energies by 0.2 eV per At atom, lowered KAtF₄'s by as much, and narrowed the astatides' gaps by up to 0.9 eV.", "The gap in r²SCAN+rVV10 is typically 20 to 30% too narrow, by our tests.", "With spin–orbit coupling a gap in r²SCAN+rVV10 is usually too narrow, so it needn't be nearer the real one than the gap without."], "caution": "Some of these results are doubtful; see the notes after them.", "structure": {"cell": {"a": 12.525}, "sites": [["Cs", "8c", 0.25, 0.25, 0.25], ["Na", "4a", 0, 0, 0], ["Cm", "4b", 0.5, 0.5, 0.5], ["At", "24e", 0.2501, 0, 0]], "relaxed_in": "r²SCAN+rVV10", "starting_structure": "a guess, made by putting other elements into another crystal's structure, with its cell estimated from like compounds, by learned potentials and a fit to DFT's volumes"}, "values": {"magnetic_order": "antiferromagnetic", "kind_of_order_is_decided_in_this_method": false, "net_moment_μB_per_formula_unit": 0.0, "site_moments_μB": {"Cm": [6.83, -6.83]}, "with_spin_orbit": {"sizes_of_spin_moments_μB": {"Cm": 6.67}}, "without_it_on_the_same_k_points": {"sizes_of_spin_moments_μB": {"Cm": 6.83}}, "list_of_orders": [{"order": "the ground state's order (spins opposed in 2/3 of the Cm–Cm pairs at 8.86 Å)", "energy_meV_per_magnetic_atom": -0.4}, {"order": "spins opposed in half of the Cm–Cm pairs at 8.86 Å", "energy_meV_per_magnetic_atom": -0.2}, {"order": "parallel spins", "energy_meV_per_magnetic_atom": 0}]}, "ground_state": {"method": "r²SCAN+rVV10", "program": "dft", "energy_above_hull_meV_per_atom": 26}, "notes_on_the_results": {"notes": ["By their coarse meshes of k-points, the list's energies can be several meV off.", "The magnetic order is undecided, since the lowest states are too close to rank with confidence. One of them has a net moment of 7.0 μB per formula unit, and the values are for another. Spins are opposed in 2/3 of the Cm–Cm pairs at 8.86 Å and in none at 12.52 Å. The spins form alternating (100) layers, 6.3 Å apart. With its spins parallel, the net moment is 7.00 μB per formula unit, which counts the spin outside the spheres too. The spins lie 8.9 Å or more apart and hardly couple, so they would be paramagnetic at all but the lowest temperatures.", "This is the lowest state found from three collinear starts. The list's distances and energies, per Cm, are from rougher runs with fewer k-points, on the structure relaxed from parallel spins. With the full k-points, and relaxed only where that promised a gain, this state lies 0.3 meV per Cm below parallel spins. Relaxing this order promised next to no gain, so its structure is the one to which the parallel start relaxed.", "The ground state's band edges weren't searched for again with spin–orbit coupling, so its gap with that may be too wide."]}}